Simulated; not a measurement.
{"material": "I-42d AgAlTe₂(103) on C2/m Ga₂O₃(100)", "family": "junctions of semiconductors and insulators", "design": {"substrate": "Ga2O3", "film": "AgAlTe2", "fit": 1}, "method": "One abrupt interface between two stoichiometric slabs in vacuum, at 0 K, with the film strained to the substrate. Indices are on the axes of each space group's standard setting. Each crystal was relaxed beforehand in r²SCAN+rVV10 in VASP. The learned potential PET-MAD ranked its faces and endings, and with D3 chose the arrangement, and but for magnetic metals and some other magnets set the film's thinning and inner displacements and each slab's far face, which DFT holds as they are. r²SCAN+rVV10 in our DFT code (PAW, 480 eV, dipole correction) relaxed up to 6 Å on each side of the interface, and the same atoms of each slab alone, for up to three pairs of endings. The values are those of the pair with the highest work of separation less the cost of its two cuts, which is the potential's less what the bare slabs gain in DFT. Band edges are those of the unstrained bulk crystals in HSE06, plus any spin–orbit shift from r²SCAN in VASP, lined up by the atoms' potentials in each slab's middle, and followed to the interface along any field there.", "check_against_measurements": {"summary": "The valence offsets were compared with published measurements on 103 pairs, whatever face was measured, and the conduction offsets on 40, many of them derived from measured gaps. They were 0.91 and 0.93 eV off (root mean square). Half of the valence offsets were within 0.38 eV, but 19 missed by over 1 eV, and the worst by 3.9 eV. Sorted afterwards, those with a face that is said to be made neutral by a partly filled plane, or with a warning of a field, did no better than predicting no change, and those with a gap of over 6 eV were about 1.2 eV off. The work and the dipole are unchecked. About a fifth of the library was added after this comparison: most of its magnets, ordered alloys and semimetals, every crystal of over 24 atoms, and those with Pr, Nd or a noble gas.", "properties": {"valence offset": {"bar": "missed, with a mean error in a change of 0.92 eV, against a bar of 0.35 and 1.76 for predicting no change", "least_change_taken_as_resolved": "0.95 eV"}, "conduction offset": {"bar": "missed, with a mean error in a change of 0.70 eV, against a bar of 0.35 and 1.42 for predicting no change", "least_change_taken_as_resolved": "0.95 eV"}}}, "known_limit": "Our DFT code often warns that a k-mesh, which is shifted off Γ, lacks the crystal's symmetry. For 107 bulk crystals with that warning, the HSE06 gaps were within 0.1 eV of VASP's. Its effect on the slabs is untested.", "warnings": ["Nothing tests how far the two crystals would react in time, or whether this interface could be grown. Other faces, endings or oxygen contents can give very different values."], "substrate": {"formula": "Ga2O3", "space_group": "C2/m", "lattice_lengths_A": [12.235, 3.04, 5.807], "face": "(100)", "cells_in_the_ending": 1, "outer_planes_before_relaxing": "GaO₂, Ga at 1.0 Å, O₂ at 2.1 Å", "on_the_relaxed_bare_face": "each element's outermost atom lies at a depth of 0.0 Å for O and 0.3 Å for Ga", "hse06_gap_eV": 4.17, "r2scan_rvv10_gap_without_spin_orbit_coupling_eV": 2.97, "spin_orbit_coupling_included": true, "bare_ionisation_energy_eV": 8.13, "bare_electron_affinity_eV": 3.97}, "film": {"formula": "AgAlTe2", "space_group": "I-42d", "lattice_lengths_A": [6.338, 6.338, 12.03], "face": "(103)", "cells_in_the_ending": 1, "outer_planes_before_relaxing": "Te, Al at 0.5 Å, Te at 0.9 Å, Al at 1.3 Å", "on_the_relaxed_bare_face": "each element's outermost atom lies at a depth of 0.0 Å for Te, 1.4 Å for Al and 2.3 Å for Ag", "note": "The lattice lengths are the unstrained crystal's, and the bare levels the strained film's.", "hse06_gap_eV": 1.96, "r2scan_rvv10_gap_without_spin_orbit_coupling_eV": 1.71, "spin_orbit_coupling_included": true, "bare_ionisation_energy_eV": 5.99, "bare_electron_affinity_eV": 4.03}, "fit": "1 cell of AgAlTe₂(103) on 4 of Ga₂O₃(100), with [010] along [010], in 70.6 Å² and 208 atoms; the film is strained by +3.2% and −4.1% in the plane and +1.1% along its normal", "values": {"valence_offset_eV": 2.8, "conduction_offset_eV": 0.6, "work_of_separation_J_per_m2": 0.39, "shortest_distance_across_A": 1.83, "interface_dipole_eV": 0.66, "alignment": "staggered (type II), with the lower conduction edge in Ga₂O₃ and the higher valence edge in AgAlTe₂"}, "standard_errors": {}, "definitions": {"valence_offset_eV": "The film's valence edge less the substrate's.", "conduction_offset_eV": "The film's conduction edge less the substrate's.", "work_of_separation_J_per_m2": "The energy to part the interface into two relaxed slabs, with the film still strained.", "shortest_distance_across_A": "The shortest distance between an atom of the substrate and one of the film.", "interface_dipole_eV": "How far joining raises the film's levels against the substrate's, from where a common vacuum level puts them."}, "search": ["the learned potential PET-MAD, with D3's dispersion, relaxed 32 placings of 2 pairs of endings, and has a work of separation of 0.38 J/m² for this one", "Ga₂O₃ ends, before relaxing and in one cell of its face, in GaO₂, Ga at 1.0 Å, O₂ at 2.1 Å", "AgAlTe₂ ends, before relaxing and in one cell of its face, in Te, Al at 0.5 Å, Te at 0.9 Å, Al at 1.3 Å"], "other_endings": ["in the same DFT with AgAlTe₂ ending in Ag, Te at 0.4 Å, Ag at 0.8 Å, Te at 1.2 Å, which ranks 0.11 J/m² behind: valence offset +2.33 eV, conduction offset +0.12 eV, dipole −0.18 eV and work of separation 0.28 J/m², with a bare ionisation energy of 5.62 eV for AgAlTe₂ and Ag–O nearest across (its joined cell's furthest atom, of Ag, moved 0.87 Å)"], "bonding": "shortest distance across 1.83 Å (Al–O, the film's atom first); contacts within 1.17 times their covalent radii and 0.7 Å of both atoms' shortest: Al–O 1.4 per nm² at 1.83 Å, Te–Ga 1.4 per nm² at 2.62 Å", "structure": {"cell_A": [[-6.079, 0.0, 0.0], [-3.04, -11.614, 0.0], [0.0, 0.0, 57.6]], "symbols": "O O Ga Ga O O Ga Ga O O O O Ga Ga O O Ga Ga O O O O Ga Ga O O Ga Ga O O O O Ga Ga O O Ga Ga O O O O Ga Ga O O Ga Ga O O O O Ga Ga O O Ga Ga O O O O Ga Ga O O Ga Ga O O O O Ga Ga O O Ga Ga O O O O Ga Ga O O Ga Ga O O O O Ga Ga O O Ga Ga O O O O Ga Ga O O Ga Ga O O O O Ga Ga O O Ga Ga O O O O Ga Ga O O Ga Ga O O O O Ga Ga O O Ga Ga O O O O Ga Ga O O Ga Ga O O O O Ga Ga O O Ga Ga O O Ag Te Ag Te Al Te Al Te Ag Te Ag Te Al Te Al Te Ag Te Ag Te Al Te Al Te Ag Te Ag Te Al Te Al Te Ag Te Ag Te Al Te Al Te Ag Te Ag Te Al Te Al Te", "substrate_atoms": 160, "positions_from_the_learned_potential_A": [[-4.56, -4.59, 6.93], [-4.56, -1.28, 6.94], [-6.08, -0.03, 7.2], [-4.56, -2.94, 7.8], [-6.08, -2.95, 8.87], [-6.08, -5.81, 9.09], [-4.56, -0.04, 10.11], [-3.04, -2.85, 10.81], [-4.56, -1.65, 10.95], [-4.56, -4.23, 11.02], [-6.08, -3.06, 12.84], [-3.04, -5.67, 12.93], [-4.56, -4.45, 13.01], [-6.08, -1.47, 13.81], [-4.56, -1.51, 14.85], [-4.56, -4.32, 14.94], [-6.08, -4.36, 15.97], [-4.56, -1.38, 16.78], [-6.08, -0.16, 16.86], [-6.08, -2.77, 16.95], [-4.56, -1.6, 18.78], [-4.56, -4.21, 18.87], [-6.08, -3.0, 18.95], [-4.56, -0.01, 19.75], [-6.08, -0.05, 20.79], [-6.08, -2.86, 20.88], [-4.56, -2.91, 21.92], [-3.04, -5.73, 22.72], [-4.56, -4.51, 22.8], [-4.56, -1.31, 22.89], [-6.08, -0.15, 24.71], [-3.01, -2.74, 24.83], [-4.54, -1.54, 24.87], [-6.08, -4.35, 25.68], [-4.53, -4.45, 26.67], [-4.53, -1.36, 26.8], [-6.03, -1.35, 27.85], [-4.57, -4.34, 28.53], [-5.92, -2.97, 28.73], [-6.07, -5.57, 28.81], [-1.52, -4.59, 6.93], [-1.52, -1.28, 6.94], [-3.04, -0.03, 7.2], [-1.52, -2.94, 7.8], [-3.04, -2.95, 8.87], [-3.04, -5.81, 9.09], [-1.52, -0.04, 10.11], [-6.08, -2.85, 10.81], [-1.52, -1.65, 10.95], [-1.52, -4.23, 11.02], [-3.04, -3.06, 12.84], [-6.08, -5.67, 12.93], [-1.52, -4.45, 13.01], [-3.04, -1.47, 13.81], [-1.52, -1.51, 14.85], [-1.52, -4.32, 14.94], [-3.04, -4.36, 15.97], [-1.52, -1.38, 16.78], [-3.04, -0.16, 16.86], [-3.04, -2.77, 16.95], [-1.52, -1.6, 18.78], [-1.52, -4.21, 18.87], [-3.04, -3.0, 18.95], [-1.52, -0.01, 19.75], [-3.04, -0.05, 20.79], [-3.04, -2.86, 20.88], [-1.52, -2.91, 21.92], [-6.08, -5.73, 22.72], [-1.52, -4.51, 22.8], [-1.52, -1.31, 22.89], [-3.03, -0.15, 24.71], [-6.07, -2.74, 24.83], [-1.51, -1.53, 24.89], [-2.98, -4.34, 25.69], [-1.49, -4.39, 26.78], [-1.5, -1.42, 26.86], [-3.03, -1.44, 27.87], [-1.35, -4.12, 28.72], [-3.07, -3.15, 28.63], [-3.35, -5.93, 29.24], [-4.56, -10.4, 6.93], [-4.56, -7.09, 6.94], [-6.08, -5.84, 7.2], [-4.56, -8.75, 7.8], [-6.08, -8.76, 8.87], [-3.04, -0.01, 9.09], [-4.56, -5.85, 10.11], [-3.04, -8.66, 10.81], [-4.56, -7.46, 10.95], [-4.56, -10.04, 11.02], [-6.08, -8.87, 12.84], [-3.04, -11.47, 12.93], [-4.56, -10.26, 13.01], [-6.08, -7.27, 13.81], [-4.56, -7.32, 14.85], [-4.56, -10.13, 14.94], [-6.08, -10.17, 15.97], [-4.56, -7.18, 16.78], [-6.08, -5.97, 16.86], [-6.08, -8.58, 16.95], [-4.56, -7.41, 18.78], [-4.56, -10.02, 18.87], [-6.08, -8.8, 18.95], [-4.56, -5.82, 19.75], [-6.08, -5.86, 20.79], [-6.08, -8.67, 20.88], [-4.56, -8.71, 21.92], [-3.04, -11.53, 22.72], [-4.56, -10.32, 22.8], [-4.56, -7.12, 22.89], [-6.1, -5.94, 24.74], [-3.06, -8.51, 24.8], [-4.58, -7.32, 24.89], [-6.1, -10.15, 25.61], [-4.57, -10.2, 26.61], [-4.6, -7.21, 26.86], [-6.12, -7.21, 27.9], [-4.58, -10.18, 28.49], [-6.08, -8.9, 28.71], [-6.08, -11.43, 28.8], [-7.6, -10.4, 6.93], [-7.6, -7.09, 6.94], [-3.04, -5.84, 7.2], [-7.6, -8.75, 7.8], [-3.04, -8.76, 8.87], [-6.08, -0.01, 9.09], [-7.6, -5.85, 10.11], [-6.08, -8.66, 10.81], [-7.6, -7.46, 10.95], [-7.6, -10.04, 11.02], [-3.04, -8.87, 12.84], [-6.08, -11.47, 12.93], [-7.6, -10.26, 13.01], [-3.04, -7.27, 13.81], [-7.6, -7.32, 14.85], [-7.6, -10.13, 14.94], [-3.04, -10.17, 15.97], [-7.6, -7.18, 16.78], [-3.04, -5.97, 16.86], [-3.04, -8.58, 16.95], [-7.6, -7.41, 18.78], [-7.6, -10.02, 18.87], [-3.04, -8.8, 18.95], [-7.6, -5.82, 19.75], [-3.04, -5.86, 20.79], [-3.04, -8.67, 20.88], [-7.6, -8.71, 21.92], [-6.08, -11.53, 22.72], [-7.6, -10.32, 22.8], [-7.6, -7.12, 22.89], [-3.03, -5.94, 24.73], [-6.1, -8.51, 24.82], [-7.62, -7.31, 24.9], [-3.04, -10.15, 25.59], [-7.62, -10.17, 26.64], [-7.68, -7.18, 26.91], [-3.12, -7.32, 27.92], [-7.6, -10.16, 28.52], [-3.09, -8.95, 28.76], [-3.03, -11.4, 28.84], [-5.81, -2.82, 49.85], [-4.02, -1.08, 50.67], [-8.36, -10.59, 49.37], [-7.4, -8.09, 50.09], [-2.54, -6.5, 48.64], [-1.76, -4.02, 48.64], [-3.09, -1.68, 48.38], [-4.54, -11.23, 47.82], [-6.33, -8.99, 47.66], [-4.49, -6.82, 46.98], [-5.97, -4.46, 46.57], [-4.51, -2.12, 46.2], [-6.09, -0.07, 45.73], [-7.71, -9.51, 45.29], [-3.0, -7.31, 44.87], [-1.49, -5.21, 44.37], [-2.98, -2.88, 44.0], [-1.37, -0.66, 43.58], [-6.02, -10.05, 43.14], [-4.53, -7.73, 42.78], [-6.03, -5.63, 42.29], [-4.67, -3.42, 41.86], [-6.04, -1.22, 41.44], [-7.57, -10.74, 40.94], [-2.98, -8.41, 40.58], [-7.45, -6.19, 40.15], [-2.98, -3.96, 39.72], [-1.49, -1.64, 39.35], [-6.03, -11.16, 38.86], [-4.67, -8.95, 38.43], [-6.04, -6.75, 38.01], [-4.53, -4.65, 37.51], [-6.02, -2.33, 37.15], [-4.41, -0.1, 36.72], [-2.98, -9.49, 36.29], [-7.65, -7.13, 36.0], [-3.1, -5.08, 35.32], [-1.63, -2.9, 35.06], [-3.0, -0.74, 34.57], [-4.65, -10.13, 34.18], [-6.22, -7.85, 33.76], [-4.52, -5.74, 33.21], [-5.7, -3.24, 33.06], [-4.35, -0.93, 32.33], [-8.68, -10.33, 32.67], [-7.68, -8.32, 31.49], [-2.92, -6.02, 31.0], [-1.7, -3.84, 31.33]], "relaxed_positions_A": [[-4.56, -4.59, 6.93], [-4.56, -1.28, 6.94], [-6.08, -0.03, 7.2], [-4.56, -2.94, 7.8], [-6.08, -2.95, 8.87], [-6.08, -5.81, 9.09], [-4.56, -0.04, 10.11], [-3.04, -2.85, 10.81], [-4.56, -1.65, 10.95], [-4.56, -4.23, 11.02], [-6.08, -3.06, 12.84], [-3.04, -5.67, 12.93], [-4.56, -4.45, 13.01], [-6.08, -1.47, 13.81], [-4.56, -1.51, 14.85], [-4.56, -4.32, 14.94], [-6.08, -4.36, 15.97], [-4.56, -1.38, 16.78], [-6.08, -0.16, 16.86], [-6.08, -2.77, 16.95], [-4.56, -1.6, 18.78], [-4.56, -4.21, 18.87], [-6.08, -3.0, 18.95], [-4.56, -0.01, 19.75], [-6.08, -0.05, 20.79], [-6.08, -2.86, 20.88], [-4.56, -2.91, 21.92], [-3.04, -5.73, 22.72], [-4.56, -4.51, 22.8], [-4.56, -1.31, 22.89], [-6.08, -0.15, 24.7], [-3.01, -2.74, 24.81], [-4.54, -1.54, 24.88], [-6.07, -4.35, 25.7], [-4.52, -4.45, 26.66], [-4.53, -1.35, 26.79], [-6.03, -1.35, 27.85], [-4.56, -4.34, 28.54], [-5.91, -2.97, 28.71], [-6.07, -5.56, 28.79], [-1.52, -4.59, 6.93], [-1.52, -1.28, 6.94], [-3.04, -0.03, 7.2], [-1.52, -2.94, 7.8], [-3.04, -2.95, 8.87], [-3.04, -5.81, 9.09], [-1.52, -0.04, 10.11], [-6.08, -2.85, 10.81], [-1.52, -1.65, 10.95], [-1.52, -4.23, 11.02], [-3.04, -3.06, 12.84], [-6.08, -5.67, 12.93], [-1.52, -4.45, 13.01], [-3.04, -1.47, 13.81], [-1.52, -1.51, 14.85], [-1.52, -4.32, 14.94], [-3.04, -4.36, 15.97], [-1.52, -1.38, 16.78], [-3.04, -0.16, 16.86], [-3.04, -2.77, 16.95], [-1.52, -1.6, 18.78], [-1.52, -4.21, 18.87], [-3.04, -3.0, 18.95], [-1.52, -0.01, 19.75], [-3.04, -0.05, 20.79], [-3.04, -2.86, 20.88], [-1.52, -2.91, 21.92], [-6.08, -5.73, 22.72], [-1.52, -4.51, 22.8], [-1.52, -1.31, 22.89], [-3.04, -0.14, 24.7], [-6.07, -2.74, 24.82], [-1.5, -1.53, 24.9], [-2.97, -4.34, 25.7], [-1.49, -4.38, 26.77], [-1.5, -1.4, 26.84], [-3.04, -1.43, 27.87], [-1.35, -4.12, 28.75], [-3.07, -3.15, 28.59], [-3.36, -5.93, 29.23], [-4.56, -10.4, 6.93], [-4.56, -7.09, 6.94], [-6.08, -5.84, 7.2], [-4.56, -8.75, 7.8], [-6.08, -8.76, 8.87], [-3.04, -0.01, 9.09], [-4.56, -5.85, 10.11], [-3.04, -8.66, 10.81], [-4.56, -7.46, 10.95], [-4.56, -10.04, 11.02], [-6.08, -8.87, 12.84], [-3.04, -11.47, 12.93], [-4.56, -10.26, 13.01], [-6.08, -7.27, 13.81], [-4.56, -7.32, 14.85], [-4.56, -10.13, 14.94], [-6.08, -10.17, 15.97], [-4.56, -7.18, 16.78], [-6.08, -5.97, 16.86], [-6.08, -8.58, 16.95], [-4.56, -7.41, 18.78], [-4.56, -10.02, 18.87], [-6.08, -8.8, 18.95], [-4.56, -5.82, 19.75], [-6.08, -5.86, 20.79], [-6.08, -8.67, 20.88], [-4.56, -8.71, 21.92], [-3.04, -11.53, 22.72], [-4.56, -10.32, 22.8], [-4.56, -7.12, 22.89], [-6.09, -5.94, 24.72], [-3.05, -8.51, 24.79], [-4.58, -7.32, 24.9], [-6.1, -10.15, 25.62], [-4.57, -10.2, 26.61], [-4.6, -7.21, 26.84], [-6.12, -7.2, 27.9], [-4.58, -10.17, 28.49], [-6.08, -8.89, 28.68], [-6.08, -11.41, 28.78], [-7.6, -10.4, 6.93], [-7.6, -7.09, 6.94], [-3.04, -5.84, 7.2], [-7.6, -8.75, 7.8], [-3.04, -8.76, 8.87], [-6.08, -0.01, 9.09], [-7.6, -5.85, 10.11], [-6.08, -8.66, 10.81], [-7.6, -7.46, 10.95], [-7.6, -10.04, 11.02], [-3.04, -8.87, 12.84], [-6.08, -11.47, 12.93], [-7.6, -10.26, 13.01], [-3.04, -7.27, 13.81], [-7.6, -7.32, 14.85], [-7.6, -10.13, 14.94], [-3.04, -10.17, 15.97], [-7.6, -7.18, 16.78], [-3.04, -5.97, 16.86], [-3.04, -8.58, 16.95], [-7.6, -7.41, 18.78], [-7.6, -10.02, 18.87], [-3.04, -8.8, 18.95], [-7.6, -5.82, 19.75], [-3.04, -5.86, 20.79], [-3.04, -8.67, 20.88], [-7.6, -8.71, 21.92], [-6.08, -11.53, 22.72], [-7.6, -10.32, 22.8], [-7.6, -7.12, 22.89], [-3.03, -5.93, 24.72], [-6.11, -8.51, 24.81], [-7.62, -7.31, 24.92], [-3.05, -10.14, 25.6], [-7.62, -10.16, 26.64], [-7.67, -7.17, 26.89], [-3.12, -7.3, 27.92], [-7.6, -10.14, 28.54], [-3.09, -8.94, 28.72], [-3.04, -11.4, 28.82], [-5.84, -2.89, 49.85], [-4.05, -1.15, 50.67], [-8.39, -10.66, 49.36], [-7.43, -8.17, 50.09], [-2.57, -6.57, 48.64], [-1.79, -4.09, 48.64], [-3.12, -1.75, 48.37], [-4.57, -11.3, 47.81], [-6.36, -9.06, 47.66], [-4.52, -6.9, 46.98], [-6.0, -4.53, 46.56], [-4.54, -2.19, 46.19], [-6.12, -0.14, 45.72], [-7.73, -9.58, 45.28], [-3.03, -7.38, 44.86], [-1.52, -5.28, 44.36], [-3.01, -2.96, 44.0], [-1.4, -0.73, 43.57], [-6.05, -10.12, 43.14], [-4.56, -7.8, 42.77], [-6.06, -5.71, 42.28], [-4.69, -3.5, 41.85], [-6.07, -1.29, 41.43], [-7.6, -10.81, 40.93], [-3.01, -8.49, 40.57], [-7.48, -6.26, 40.14], [-3.01, -4.04, 39.71], [-1.52, -1.72, 39.35], [-6.06, -11.24, 38.85], [-4.69, -9.03, 38.43], [-6.07, -6.82, 38.0], [-4.56, -4.73, 37.5], [-6.05, -2.4, 37.14], [-4.44, -0.18, 36.71], [-3.01, -9.57, 36.28], [-7.66, -7.21, 35.97], [-3.11, -5.16, 35.33], [-1.64, -2.96, 35.05], [-3.03, -0.81, 34.57], [-4.68, -10.19, 34.17], [-6.22, -7.9, 33.73], [-4.53, -5.8, 33.2], [-5.7, -3.29, 33.07], [-4.38, -0.98, 32.32], [-8.73, -10.39, 32.66], [-7.71, -8.37, 31.46], [-2.94, -6.05, 31.0], [-1.72, -3.86, 31.33]], "largest_force_eV_per_A": 0.046}, "run_times": ["structure search with the learned potential PET-MAD and D3 (208 atoms): 770 s on 16 vCPUs (AMD EPYC).", "r²SCAN+rVV10 potentials and edges of a bulk crystal in our DFT code, 2 runs (8 to 10 atoms): 5 to 6 s each on 16 vCPUs (AMD EPYC).", "HSE06 band edges of a bulk crystal in our DFT code, 2 runs (8 to 10 atoms): 10 to 17 s each on 16 vCPUs (AMD EPYC).", "r²SCAN+rVV10 relaxation of a slab in our DFT code, 5 runs (48 to 208 atoms): 82 to 2,451 s each on 16 vCPUs (AMD EPYC, Intel Xeon).", "r²SCAN+rVV10 single point of a slab in our DFT code, 5 runs (48 to 208 atoms): 36 to 425 s each on 16 vCPUs (AMD EPYC, Intel Xeon)."]}